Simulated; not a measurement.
{"reaction": "WF6 + AlI3 → WF5I + AlFI2", "what": "Exchange of ligands in the gas: F on W changes places with I on the Al of AlI3.", "about": "One reaction of two uncharged molecules in the gas. The first is a precursor for atomic layer or chemical vapour deposition, a fragment of one or the product of its earlier exchanges, and the other a co-reactant, etchant, by-product or radical that it may meet. Such reactions run where doses overlap, and are only analogues of those on a surface. The reaction was listed by rule, so the same pair may react faster in another way, and its molecules may never have been made. Each is taken as a monomer, though some, such as BH3 and many of Al's, dimerise. Formulas show which atoms are joined, and no multiple bonds.", "method": {"program": "PySCF 2.15.1, in Gaussian basis sets with density fitting. Elements beyond Kr have scalar-relativistic core potentials, and lighter ones no relativity.", "search": "The learned potential OrbMol-v2 searched each molecule's shapes, conformers and spins. It sought the path from random guesses with the bonds half made, and by drawing the free molecules together, and followed each saddle down on both sides. Isomers of one complex are taken to interconvert freely.", "structures": "The lowest few forms of each molecule and the lowest path's saddles were relaxed in ωB97X-D3(BJ), in def2-TZVP with def2-SVP on C and H. So were that path's intermediates, and the reactants' complex and the deepest one where the potential binds them by over 34 kJ/mol, in one whole spin. That functional also gave the harmonic vibrations (by finite differences), the dipoles, the Mayer bond orders and the Hirshfeld charges, whose free atoms are spherical, spin-restricted Hartree–Fock ones. A structure that is marked as repeated is ωB97X-V's instead, as are its vibrations.", "energies": "Single points on those structures in def2-TZVPD, with no counterpoise correction. ωB97M-V is the main method, and each molecule has the spin that is lowest in it. Open shells are unrestricted, and so is a singlet saddle, pair's complex or molecule with a partly filled d shell, where ωB97X-D3(BJ) finds that lower. Those states were tested for stability only in that functional, from which the others start. The d⁰ molecules of Cr, Ru and Os were tested too, unless a doubt says otherwise, but are taken as open shells only where all four functionals prefer that by 8 kJ/mol or more, since exact exchange favours it. Other singlet molecules are restricted and untested. r²SCAN has no exact exchange, and usually puts barriers too low. Spin–orbit coupling is left out, but for the levels of free O, OH and halogen atoms, which are from separate first-order PBE0 runs in our DFT code.", "CCSD(T)": "On restricted Hartree–Fock orbitals with a frozen core, in def2-TZVPP, plus MP2's change on going to def2-QZVPP. It isn't extrapolated to a complete basis. Transition metals' outer s and p shells, and the d shells of Ga to Br and In to I, are correlated in these valence bases with no counterpoise correction, which overbinds their saddles and complexes (by up to 26 kJ/mol, or 39%, in a few tests in MP2).", "thermal_terms": "Ideal gases at 1 bar, of rigid rotors with unscaled harmonic vibrations, each in one conformer. The entropy of modes under about 100 cm⁻¹ is damped by Grimme's formula. All the methods share these terms.", "rates": "Transition-state theory from the free reactants over each saddle, with Eckart's tunnelling. That is in series with their meeting, as hard spheres 5 Å across, and with the products' parting, by detailed balance with such a meeting (or for a single product, with its falling apart at kT/h). They're forward rates, in the limit of high pressure, with any complex in a steady state. An error of 10 kJ/mol changes one eightfold at 300 °C. The shared entropies' error can be tenfold too, and isn't in the spread."}, "known_errors": ["Against measurements on small molecules, ωB97M-V missed three of our five marks. Its reaction enthalpies are off by 7 kJ/mol on average (8%) in 27 cases with no transition metal, which passed, and by 20 (24%) in 14 with one, which missed. Its 16 rates of abstraction are off threefold on average, which passed. Its 12 other rates are off twentyfold, and their changes between like cases by 106%, which missed. The worst are its only two of transition metals: Ti(NMe2)4 with NH3 is ten million times too slow, for no known reason, and Fe(CO)4 with H2, which changes spin, 20,000 times too fast. Its 20 activation energies are off by 7 kJ/mol (42%), which missed. In that order CCSD(T), which lacks that Ti case, is off by 6%, 16%, elevenfold, eightfold and 21%. Four more cases have no calculated rate. Nearly all the rates are of silanes and germanes, and none is of Mo, W, Ru, Rh or Ir, nor of an exchange between centres, a silylation, an addition to an oxo or a transfer of O.", "In 47 random cases with a rate, most of them small, a separate search from other random starts gave one over ten times higher in 1 (2%), by 300,000 times, and over ten times lower in 2.", "DFT refines only the potential's lowest saddle for a stage, unless that fails. "], "molecules": {"WF6": {"spin": "singlet", "reacting_bonds": ["W–F 1.84 Å, order 1.09"], "charges_e": ["W +0.99"], "dipole_D": 0.0, "symmetry_number": 24}, "AlI3": {"spin": "singlet", "reacting_bonds": ["Al–I 2.43 Å, order 1.29"], "charges_e": ["Al +0.35"], "dipole_D": 0.01, "symmetry_number": 6}, "WF5I": {"spin": "singlet", "reacting_bonds": ["W–I 2.60 Å, order 1.25"], "charges_e": ["W +0.85"], "dipole_D": 1.58, "symmetry_number": 4}, "AlFI2": {"spin": "singlet", "reacting_bonds": ["Al–F 1.64 Å, order 1.14"], "charges_e": ["Al +0.50"], "dipole_D": 0.93, "symmetry_number": 2}}, "reaction_enthalpy_at_298_K_kJ_mol": {"ωB97M-V": 33.1, "PW6B95-D3(BJ)": 21.6, "PBE0-D3(BJ)": 27.7, "r²SCAN-D4": 22.7, "CCSD(T)": 20.4, "range": "12.7 kJ/mol, 51% of their mean size", "signs": "agree"}, "of_which_zero_point_kJ_mol": -1.1, "reaction_entropy_at_298_K_J_mol_K": 28.0, "ωB97M-V_reaction_free_energy_at_1_bar_kJ_mol": {"100 °C": 22.5, "200 °C": 19.6, "300 °C": 16.6, "400 °C": 13.6}, "paths": [{"whole_spin": "singlet", "tries": 192, "path": "The lowest found. A lower one may exist.", "stages": [{"repeated": "So it was repeated in ωB97X-V, which gave any structure and vibrations here.", "saddle_between": "an intermediate with both the old and the new bonds and the products' complex, by descents in DFT", "imaginary_mode_cm-1": "78i", "enthalpy_over_the_free_reactants_at_298_K_kJ_mol": {"ωB97M-V": 28.0, "PW6B95-D3(BJ)": 18.9, "PBE0-D3(BJ)": 25.9, "r²SCAN-D4": 23.8, "range": "9.1 kJ/mol, 38% of their mean size", "signs": "agree"}, "of_which_zero_point_kJ_mol": 1.5, "entropy_at_298_K_J_mol_K": -154.0, "parting": ["W–F 2.97 Å, order 0.09", "Al–I 2.77 Å, order 0.49"], "forming": ["W–I 2.82 Å, order 0.81", "Al–F 1.68 Å, order 0.94"], "charge_on_the_first_reactants_atoms_e": -0.03, "structure_Å": "W 0.00 0.00 0.00; F 1.66 -0.74 -0.03; F 0.18 1.74 0.54; F 0.08 -0.34 1.78; F -1.81 0.09 0.03; F 0.39 0.84 -1.59; F -1.25 -2.42 1.18; Al -1.97 -3.45 0.06; I -4.35 -3.00 -0.38; I -1.13 -5.76 -0.03; I -0.53 -2.06 -1.85"}], "lowest_complexes_found": [{"what": "the reactants' complex", "enthalpy_over_the_free_reactants_at_298_K_kJ_mol": {"ωB97M-V": -28.6, "PW6B95-D3(BJ)": -29.5, "PBE0-D3(BJ)": -24.3, "r²SCAN-D4": -26.4, "range": "5.2 kJ/mol, 19% of their mean size", "signs": "agree"}, "entropy_at_298_K_J_mol_K": -145.7, "parting": ["W–F 1.93 Å, order 0.71", "Al–I 2.45 Å, order 1.19"], "forming": ["W–I 4.43 Å, order 0.03", "Al–F 2.00 Å, order 0.33"], "charge_on_the_first_reactants_atoms_e": 0.25}]}], "rates": {"°C": [100, 200, 300, 400], "log10_rate_constant_cm3_per_molecule_and_s": {"ωB97M-V": [-18.5, -17.7, -17.1, -16.7], "PW6B95-D3(BJ)": [-17.3, -16.7, -16.3, -16.0], "PBE0-D3(BJ)": [-18.2, -17.4, -16.9, -16.5], "r²SCAN-D4": [-17.9, -17.2, -16.7, -16.3], "range": [1.2, 1.0, 0.8, 0.7]}, "ωB97M-V_log10_chance_per_collision": [-8.8, -7.9, -7.4, -7.0], "ωB97M-V_limited_at_300_°C_by": "a saddle", "ωB97M-V_tunnelling_factor_at_the_highest_saddle": [1.0, 1.0, 1.0, 1.0]}, "doubts": ["Some of these results are doubtful; see the notes after them."], "notes_on_the_results": {"doubts": ["In DFT the singlet path stops at an intermediate, and the rest of the way wasn't followed, so a higher saddle may have been missed."]}, "run_times": ["search over shapes, conformers and spins, with the learned potential OrbMol-v2, 4 runs (4 to 7 atoms): 13 to 23 s each on 4 vCPUs (AMD EPYC, Intel Xeon).", "ωB97X-D3(BJ) relaxations and vibrations, and single points in four functionals, in PySCF, 4 runs (4 to 7 atoms): 112 to 457 s each on 8 vCPUs (AMD EPYC).", "search for a reaction's path, with the learned potential OrbMol-v2, 2 runs (11 atoms): 239 to 710 s each on 16 vCPUs (AMD EPYC).", "ωB97X-D3(BJ) saddle search and vibrations, and single points in four functionals, in PySCF (11 atoms): 10,856 s on 16 vCPUs (AMD EPYC).", "ωB97X-V saddle search and vibrations, and single points in four functionals, in PySCF (11 atoms): 6,771 s on 32 vCPUs (Intel Xeon).", "ωB97X-D3(BJ) relaxation of a complex, its vibrations, and single points in four functionals, in PySCF (11 atoms): 2,778 s on 16 vCPUs (Intel Xeon).", "CCSD(T) in a triple-zeta basis, and MP2 in that and a quadruple-zeta one, in PySCF, 2 runs (7 atoms): 630 to 987 s each on 16 vCPUs (AMD EPYC, Intel Xeon).", "CCSD(T) in a triple-zeta basis, and MP2 in that and a quadruple-zeta one, in PySCF, 2 runs (4 atoms): 117 to 289 s each on 8 vCPUs (AMD EPYC)."]}